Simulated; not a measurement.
{"material": "P2₁2₁2₁ BaSiO₃(001) on F-43m ZnTe(110)", "family": "junctions of semiconductors and insulators", "design": {"substrate": "ZnTe", "film": "BaSiO3", "fit": 1}, "method": "One abrupt interface between two stoichiometric slabs in vacuum, at 0 K, with the film strained to the substrate. Indices are on the axes of each space group's standard setting. Each crystal was relaxed beforehand in r²SCAN+rVV10 in VASP. The learned potential PET-MAD ranked its faces and endings, and with D3 chose the arrangement, and but for magnetic metals and some other magnets set the film's thinning and inner displacements and each slab's far face, which DFT holds as they are. r²SCAN+rVV10 in our DFT code (PAW, 480 eV, dipole correction) relaxed up to 6 Å on each side of the interface, and the same atoms of each slab alone, for up to three pairs of endings. The values are those of the pair with the highest work of separation less the cost of its two cuts, which is the potential's less what the bare slabs gain in DFT. Band edges are those of the unstrained bulk crystals in HSE06, plus any spin–orbit shift from r²SCAN in VASP, lined up by the atoms' potentials in each slab's middle, and followed to the interface along any field there.", "check_against_measurements": {"summary": "The valence offsets were compared with published measurements on 103 pairs, whatever face was measured, and the conduction offsets on 40, many of them derived from measured gaps. They were 0.91 and 0.93 eV off (root mean square). Half of the valence offsets were within 0.38 eV, but 19 missed by over 1 eV, and the worst by 3.9 eV. Sorted afterwards, those with a face that is said to be made neutral by a partly filled plane, or with a warning of a field, did no better than predicting no change, and those with a gap of over 6 eV were about 1.2 eV off. The work and the dipole are unchecked. About a fifth of the library was added after this comparison: most of its magnets, ordered alloys and semimetals, every crystal of over 24 atoms, and those with Pr, Nd or a noble gas.", "properties": {"valence offset": {"bar": "missed, with a mean error in a change of 0.92 eV, against a bar of 0.35 and 1.76 for predicting no change", "least_change_taken_as_resolved": "0.95 eV"}, "conduction offset": {"bar": "missed, with a mean error in a change of 0.70 eV, against a bar of 0.35 and 1.42 for predicting no change", "least_change_taken_as_resolved": "0.95 eV"}}}, "known_limit": "Our DFT code often warns that a k-mesh, which is shifted off Γ, lacks the crystal's symmetry. For 107 bulk crystals with that warning, the HSE06 gaps were within 0.1 eV of VASP's. Its effect on the slabs is untested.", "warnings": ["Nothing tests how far the two crystals would react in time, or whether this interface could be grown. Other faces, endings or oxygen contents can give very different values."], "caution": "Some of these results are doubtful; see the notes after them.", "substrate": {"formula": "ZnTe", "space_group": "F-43m", "lattice_lengths_A": [6.085, 6.085, 6.085], "face": "(110)", "cells_in_the_ending": 1, "outer_planes_before_relaxing": "ZnTe, ZnTe at 2.2 Å", "on_the_relaxed_bare_face": "each element's outermost atom lies at a depth of 0.0 Å for Te and 0.7 Å for Zn", "hse06_gap_eV": 2.03, "r2scan_rvv10_gap_without_spin_orbit_coupling_eV": 1.83, "spin_orbit_coupling_included": true, "bare_ionisation_energy_eV": 5.37, "bare_electron_affinity_eV": 3.34}, "film": {"formula": "BaSiO3", "space_group": "P2_12_12_1", "lattice_lengths_A": [4.569, 5.577, 12.419], "face": "(001)", "cells_in_the_ending": 1, "outer_planes_before_relaxing": "O, Ba at 0.3 Å, SiO at 1.0 Å, O at 1.5 Å", "on_the_relaxed_bare_face": "each element's outermost atom lies at a depth of 0.0 Å for O, 0.3 Å for Ba and 1.1 Å for Si", "note": "The lattice lengths are the unstrained crystal's, and the bare levels the strained film's.", "hse06_gap_eV": 6.46, "r2scan_rvv10_gap_without_spin_orbit_coupling_eV": 5.34, "spin_orbit_coupling_included": true, "bare_ionisation_energy_eV": 6.48, "bare_electron_affinity_eV": 0.02}, "fit": "4 cells of BaSiO₃(001) on 4 of ZnTe(110), with [110] along [1-1-2], in 104.7 Å² and 192 atoms; the film is strained by +3.9% and −1.1% in the plane and −0.8% along its normal", "values": {"valence_offset_eV": -2.74, "conduction_offset_eV": 1.69, "work_of_separation_J_per_m2": 0.41, "shortest_distance_across_A": 1.95, "interface_dipole_eV": -1.63, "alignment": "straddling (type I), with the lower conduction edge in ZnTe and the higher valence edge in ZnTe"}, "standard_errors": {}, "definitions": {"valence_offset_eV": "The film's valence edge less the substrate's.", "conduction_offset_eV": "The film's conduction edge less the substrate's.", "work_of_separation_J_per_m2": "The energy to part the interface into two relaxed slabs, with the film still strained.", "shortest_distance_across_A": "The shortest distance between an atom of the substrate and one of the film.", "interface_dipole_eV": "How far joining raises the film's levels against the substrate's, from where a common vacuum level puts them."}, "search": ["the learned potential PET-MAD, with D3's dispersion, relaxed 32 placings, and has a work of separation of 0.45 J/m² for this one", "ZnTe ends, before relaxing and in one cell of its face, in ZnTe, ZnTe at 2.2 Å", "BaSiO₃ ends, before relaxing and in one cell of its face, in O, Ba at 0.3 Å, SiO at 1.0 Å, O at 1.5 Å", "BaSiO₃ is chiral, and the search may have laid it in either hand"], "other_endings": [], "bonding": "shortest distance across 1.95 Å (O–Zn, the film's atom first); contacts within 1.17 times their covalent radii and 0.7 Å of both atoms' shortest: O–Zn 1.9 per nm² at 1.95–1.97 Å, Ba–Te 3.8 per nm² at 3.37–3.86 Å, Ba–Zn 1.0 per nm² at 3.78 Å", "structure": {"cell_A": [[4.303, 6.085, 0.0], [-12.909, 6.085, 0.0], [0.0, 0.0, 50.4]], "symbols": "Zn Te Zn Te Zn Te Zn Te Zn Te Zn Te Zn Te Zn Te Zn Te Zn Te Zn Te Zn Te Zn Te Zn Te Zn Te Zn Te Zn Te Zn Te Zn Te Zn Te Zn Te Zn Te Zn Te Zn Te Zn Te Zn Te Zn Te Zn Te Zn Te Zn Te Zn Te Zn Te Zn Te Zn Te Zn Te Zn Te O Ba O Si O O Si O Ba O O Ba O Si O O Si O Ba O O Ba O Si O O Si O Ba O O Ba O Si O O Si O Ba O O Ba O Si O O Si O Ba O O Ba O Si O O Si O Ba O O Ba O Si O O Si O Ba O O Ba O Si O O Si O Ba O O Ba O Si O O Si O Ba O O Ba O Si O O Si O Ba O O Ba O Si O O Si O Ba O O Ba O Si O O Si O Ba O", "substrate_atoms": 72, "positions_from_the_learned_potential_A": [[-8.61, 5.62, 7.79], [-6.46, 10.49, 7.07], [-6.46, 9.14, 9.33], [-8.61, 7.61, 9.43], [-8.61, 12.16, 11.58], [-6.45, 10.63, 11.54], [-6.45, 9.13, 13.7], [-8.61, 7.61, 13.7], [-8.61, 6.09, 15.85], [-6.45, 10.65, 15.85], [-6.45, 9.13, 18.0], [-8.61, 7.61, 18.0], [-8.61, 6.04, 20.1], [-6.46, 10.62, 20.14], [-6.4, 9.0, 22.22], [-8.67, 7.63, 22.2], [-8.73, 5.59, 23.73], [-6.57, 10.48, 24.39], [-4.31, 5.62, 7.79], [-6.46, 4.4, 7.07], [-6.46, 3.06, 9.33], [-4.31, 7.61, 9.43], [-8.61, 6.07, 11.58], [-6.45, 4.55, 11.54], [-2.15, 9.13, 13.7], [-4.3, 7.61, 13.7], [-4.3, 6.09, 15.85], [-6.45, 4.56, 15.85], [-2.15, 9.13, 18.0], [-4.3, 7.61, 18.0], [-4.33, 6.09, 20.19], [-6.46, 4.52, 20.15], [-2.19, 8.99, 22.25], [-4.33, 7.45, 22.45], [-4.34, 5.71, 24.67], [-6.6, 4.38, 24.39], [-8.61, 11.7, 7.79], [2.15, 4.4, 7.07], [2.15, 3.06, 9.33], [-0.0, 1.53, 9.43], [0.0, 6.07, 11.58], [2.15, 4.55, 11.54], [2.15, 3.04, 13.7], [0.0, 1.52, 13.7], [0.0, 0.0, 15.85], [2.15, 4.56, 15.85], [2.15, 3.04, 18.0], [-0.0, 1.52, 18.0], [-12.9, 6.09, 20.13], [2.15, 4.59, 20.16], [2.14, 3.15, 22.38], [-0.02, 1.66, 22.19], [-8.66, 11.77, 23.67], [2.23, 4.48, 24.65], [-0.01, 5.62, 7.79], [-2.15, 4.4, 7.07], [-2.15, 3.06, 9.33], [-0.0, 7.61, 9.43], [-4.3, 6.07, 11.58], [-2.15, 4.55, 11.54], [-2.15, 3.04, 13.7], [-0.0, 7.61, 13.7], [0.0, 6.09, 15.85], [-2.15, 4.56, 15.85], [-2.15, 3.04, 18.0], [-0.0, 7.61, 18.0], [0.02, 6.16, 20.24], [-2.14, 4.63, 20.1], [-2.19, 3.2, 22.29], [0.07, 7.64, 22.45], [0.23, 6.2, 24.75], [-2.0, 4.66, 24.43], [-9.3, 6.5, 43.33], [-7.31, 4.77, 43.03], [-6.54, 7.35, 42.57], [-10.49, 6.51, 42.29], [-5.46, 9.64, 41.91], [-9.98, 5.92, 40.8], [-5.16, 10.45, 40.48], [-7.86, 4.48, 40.3], [-7.17, 7.18, 39.63], [-6.03, 9.87, 39.28], [-8.23, 6.75, 37.28], [-4.99, 10.03, 36.93], [-11.12, 5.95, 36.39], [-7.15, 6.75, 36.1], [-6.86, 5.15, 35.72], [-7.74, 7.34, 34.66], [-7.15, 4.33, 34.29], [-8.72, 4.2, 34.03], [-10.5, 6.09, 33.45], [-6.23, 4.91, 33.11], [-9.3, 6.55, 31.22], [-7.1, 5.02, 30.69], [-6.55, 7.52, 29.87], [-10.42, 6.55, 30.08], [-4.97, 9.68, 29.82], [-9.82, 5.93, 28.67], [-5.01, 10.47, 28.31], [-7.79, 4.55, 27.86], [-7.13, 7.36, 27.2], [-6.14, 9.76, 27.46], [-2.85, 3.46, 43.33], [-0.86, 1.73, 43.03], [-0.09, 4.31, 42.57], [-4.04, 3.47, 42.29], [0.99, 6.6, 41.91], [-3.53, 2.87, 40.8], [1.3, 7.41, 40.48], [-1.41, 1.44, 40.3], [-0.72, 4.14, 39.63], [0.42, 6.83, 39.28], [-1.78, 3.71, 37.28], [1.47, 6.99, 36.93], [-4.67, 2.9, 36.39], [-0.69, 3.71, 36.1], [-0.4, 2.11, 35.72], [-1.29, 4.3, 34.66], [-0.69, 1.29, 34.29], [-2.27, 1.16, 34.03], [-4.04, 3.04, 33.45], [0.23, 1.87, 33.11], [-3.14, 3.47, 30.88], [-0.9, 1.63, 30.78], [-0.14, 4.16, 30.25], [-4.19, 3.42, 29.68], [0.69, 6.43, 29.27], [-3.58, 2.74, 28.28], [1.18, 7.25, 27.9], [-1.53, 1.19, 27.85], [-0.77, 3.73, 27.41], [0.31, 6.85, 26.6], [2.53, 4.98, 43.33], [-8.39, 9.34, 43.03], [-11.92, 5.83, 42.57], [1.34, 4.99, 42.29], [-10.84, 8.12, 41.91], [1.85, 4.39, 40.8], [-10.54, 8.93, 40.48], [-8.94, 9.05, 40.3], [-8.25, 11.74, 39.63], [1.5, 2.26, 39.28], [3.6, 5.23, 37.28], [-10.37, 8.51, 36.93], [0.71, 4.43, 36.39], [-8.22, 11.31, 36.1], [-7.93, 9.71, 35.72], [4.09, 5.82, 34.66], [-8.22, 8.9, 34.29], [-9.8, 8.77, 34.03], [1.33, 4.56, 33.45], [-7.3, 9.47, 33.11], [2.31, 5.12, 30.99], [-8.37, 9.36, 30.75], [-11.83, 5.84, 30.4], [1.2, 4.94, 29.85], [-10.72, 8.15, 29.72], [1.81, 4.28, 28.45], [-10.57, 8.8, 28.17], [-9.01, 8.96, 27.88], [-8.18, 11.61, 27.39], [1.29, 1.99, 27.22], [-3.92, 8.02, 43.33], [-1.93, 6.29, 43.03], [-5.46, 2.79, 42.57], [-5.12, 8.03, 42.29], [-4.39, 5.08, 41.91], [-4.6, 7.44, 40.8], [-4.08, 5.89, 40.48], [-2.48, 6.01, 40.3], [-1.79, 8.7, 39.63], [-4.96, 5.31, 39.28], [-2.85, 8.27, 37.28], [-3.91, 5.47, 36.93], [-5.74, 7.47, 36.39], [-1.77, 8.27, 36.1], [-1.48, 6.67, 35.72], [-2.36, 8.86, 34.66], [-1.77, 5.86, 34.29], [-3.35, 5.73, 34.03], [-5.12, 7.61, 33.45], [-0.85, 6.43, 33.11], [-4.17, 7.54, 31.17], [-1.93, 6.2, 30.73], [-5.62, 2.74, 29.98], [-5.02, 8.03, 29.92], [-4.57, 4.96, 29.11], [-4.27, 7.51, 28.53], [-3.93, 5.97, 27.96], [-2.35, 5.86, 27.94], [-1.98, 8.57, 27.29], [-4.73, 5.94, 26.57]], "relaxed_positions_A": [[-8.61, 5.62, 7.79], [-6.46, 10.49, 7.07], [-6.46, 9.14, 9.33], [-8.61, 7.61, 9.43], [-8.61, 12.16, 11.58], [-6.45, 10.63, 11.54], [-6.45, 9.13, 13.7], [-8.61, 7.61, 13.7], [-8.61, 6.09, 15.85], [-6.45, 10.65, 15.85], [-6.45, 9.13, 18.0], [-8.61, 7.61, 18.0], [-8.6, 6.04, 20.1], [-6.46, 10.63, 20.14], [-6.39, 9.02, 22.21], [-8.65, 7.66, 22.2], [-8.73, 5.62, 23.72], [-6.56, 10.5, 24.38], [-4.31, 5.62, 7.79], [-6.46, 4.4, 7.07], [-6.46, 3.06, 9.33], [-4.31, 7.61, 9.43], [-8.61, 6.07, 11.58], [-6.45, 4.55, 11.54], [-2.15, 9.13, 13.7], [-4.3, 7.61, 13.7], [-4.3, 6.09, 15.85], [-6.45, 4.56, 15.85], [-2.15, 9.13, 18.0], [-4.3, 7.61, 18.0], [-4.33, 6.09, 20.19], [-6.46, 4.52, 20.16], [-2.2, 8.99, 22.25], [-4.33, 7.44, 22.46], [-4.37, 5.69, 24.68], [-6.62, 4.38, 24.39], [-8.61, 11.7, 7.79], [2.15, 4.4, 7.07], [2.15, 3.06, 9.33], [-0.0, 1.53, 9.43], [0.0, 6.07, 11.58], [2.15, 4.55, 11.54], [2.15, 3.04, 13.7], [0.0, 1.52, 13.7], [0.0, 0.0, 15.85], [2.15, 4.56, 15.85], [2.15, 3.04, 18.0], [0.0, 1.52, 18.0], [-12.9, 6.1, 20.13], [2.15, 4.6, 20.16], [2.14, 3.17, 22.38], [-0.03, 1.67, 22.19], [-8.66, 11.79, 23.66], [2.23, 4.47, 24.65], [-0.01, 5.62, 7.79], [-2.15, 4.4, 7.07], [-2.15, 3.06, 9.33], [-0.0, 7.61, 9.43], [-4.3, 6.07, 11.58], [-2.15, 4.55, 11.54], [-2.15, 3.04, 13.7], [0.0, 7.61, 13.7], [0.0, 6.09, 15.85], [-2.15, 4.56, 15.85], [-2.15, 3.04, 18.0], [0.0, 7.61, 18.0], [0.02, 6.16, 20.24], [-2.14, 4.63, 20.11], [-2.2, 3.2, 22.29], [0.06, 7.64, 22.46], [0.23, 6.2, 24.76], [-2.01, 4.65, 24.43], [-9.29, 6.49, 43.33], [-7.3, 4.76, 43.02], [-6.53, 7.33, 42.57], [-10.48, 6.5, 42.29], [-5.45, 9.63, 41.9], [-9.97, 5.9, 40.79], [-5.14, 10.44, 40.48], [-7.85, 4.47, 40.3], [-7.16, 7.17, 39.63], [-6.02, 9.86, 39.27], [-8.22, 6.74, 37.27], [-4.97, 10.02, 36.93], [-11.1, 5.93, 36.39], [-7.13, 6.74, 36.1], [-6.84, 5.13, 35.71], [-7.73, 7.33, 34.66], [-7.13, 4.32, 34.28], [-8.71, 4.19, 34.02], [-10.48, 6.07, 33.45], [-6.21, 4.89, 33.11], [-9.29, 6.55, 31.22], [-7.1, 5.01, 30.69], [-6.55, 7.51, 29.88], [-10.42, 6.55, 30.08], [-4.99, 9.68, 29.83], [-9.82, 5.92, 28.67], [-5.01, 10.45, 28.32], [-7.78, 4.54, 27.89], [-7.14, 7.33, 27.22], [-6.14, 9.75, 27.46], [-2.83, 3.45, 43.33], [-0.84, 1.71, 43.02], [-0.07, 4.29, 42.57], [-4.02, 3.46, 42.29], [1.01, 6.58, 41.9], [-3.51, 2.86, 40.79], [1.31, 7.39, 40.48], [-1.39, 1.43, 40.3], [-0.7, 4.12, 39.63], [0.44, 6.81, 39.27], [-1.76, 3.69, 37.27], [1.48, 6.98, 36.93], [-4.65, 2.89, 36.39], [-0.68, 3.69, 36.1], [-0.39, 2.09, 35.71], [-1.27, 4.29, 34.66], [-0.68, 1.28, 34.28], [-2.26, 1.15, 34.02], [-4.03, 3.03, 33.45], [0.24, 1.85, 33.11], [-3.13, 3.46, 30.88], [-0.9, 1.62, 30.78], [-0.13, 4.16, 30.28], [-4.19, 3.41, 29.69], [0.7, 6.43, 29.28], [-3.59, 2.74, 28.28], [1.18, 7.26, 27.91], [-1.52, 1.2, 27.87], [-0.76, 3.74, 27.43], [0.31, 6.84, 26.61], [2.55, 4.97, 43.33], [-8.37, 9.32, 43.02], [-11.9, 5.81, 42.57], [1.35, 4.98, 42.29], [-10.83, 8.1, 41.9], [1.86, 4.38, 40.79], [-10.52, 8.92, 40.48], [-8.92, 9.03, 40.3], [-8.23, 11.73, 39.63], [1.51, 2.25, 39.27], [3.62, 5.22, 37.27], [-10.35, 8.5, 36.93], [0.73, 4.41, 36.39], [-8.21, 11.3, 36.1], [-7.92, 9.7, 35.71], [4.11, 5.81, 34.66], [-8.21, 8.88, 34.28], [-9.79, 8.75, 34.02], [1.35, 4.55, 33.45], [-7.29, 9.46, 33.11], [2.33, 5.13, 30.99], [-8.36, 9.35, 30.75], [-11.83, 5.83, 30.4], [1.21, 4.94, 29.86], [-10.71, 8.15, 29.73], [1.8, 4.28, 28.46], [-10.57, 8.8, 28.18], [-9.0, 8.96, 27.89], [-8.18, 11.61, 27.41], [1.3, 1.98, 27.23], [-3.91, 8.01, 43.33], [-1.92, 6.28, 43.02], [-5.45, 2.77, 42.57], [-5.1, 8.02, 42.29], [-4.37, 5.06, 41.9], [-4.59, 7.42, 40.79], [-4.07, 5.87, 40.48], [-2.47, 5.99, 40.3], [-1.78, 8.69, 39.63], [-4.94, 5.29, 39.27], [-2.84, 8.26, 37.27], [-3.9, 5.45, 36.93], [-5.73, 7.45, 36.39], [-1.75, 8.26, 36.1], [-1.46, 6.65, 35.71], [-2.35, 8.85, 34.66], [-1.76, 5.84, 34.28], [-3.33, 5.71, 34.02], [-5.11, 7.59, 33.45], [-0.84, 6.42, 33.11], [-4.16, 7.54, 31.16], [-1.93, 6.2, 30.73], [-5.62, 2.74, 29.99], [-5.03, 8.02, 29.92], [-4.56, 4.96, 29.13], [-4.28, 7.51, 28.52], [-3.94, 5.97, 27.97], [-2.35, 5.87, 27.96], [-1.97, 8.56, 27.3], [-4.74, 5.91, 26.58]], "largest_force_eV_per_A": 0.029}, "notes_on_the_results": {"warnings": ["The slab of BaSiO₃ carries a field, by which its levels are put 0.14 eV lower at the interface than in its middle. The values are less sure for that."]}, "run_times": ["structure search with the learned potential PET-MAD and D3 (192 atoms): 368 s on 16 vCPUs (Intel Xeon).", "r²SCAN+rVV10 potentials and edges of a bulk crystal in our DFT code, 2 runs (2 to 20 atoms): 4 to 14 s each on 16 vCPUs (AMD EPYC).", "HSE06 band edges of a bulk crystal in our DFT code, 2 runs (2 to 20 atoms): 12 to 26 s each on 16 vCPUs (AMD EPYC, Intel Xeon).", "r²SCAN+rVV10 relaxation of a slab in our DFT code, 3 runs (72 to 192 atoms): 49 to 475 s each on 16 vCPUs (Intel Xeon).", "r²SCAN+rVV10 single point of a slab in our DFT code, 3 runs (72 to 192 atoms): 102 to 672 s each on 16 vCPUs (Intel Xeon)."]}